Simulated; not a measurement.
{"property": "nucleation of a metal on a surface: a small cluster, flat against heaped", "metal": "Ru", "atoms": 6, "substrate": "TiN(111), with a full layer of O in the places of the next N, and H on one O in three", "series": ["Ru clusters on TiN(111), with a full layer of O in the places of the next N, and H on one O in three, by the number of atoms", "Clusters of 6 atoms on TiN(111), with a full layer of O in the places of the next N, and H on one O in three, by the metal", "Clusters of 6 Ru atoms, by the substrate"], "slab": "The slab was cut from the bulk crystal, with 7 atomic layers, of which 4 are Ti. The lowest 3 are held at the bulk's places. A held layer of O covers its back. Its cell has 112 atoms. The full, ordered layer is an idealised ending.", "method": "Plane-wave PAW DFT, with a dipole correction, a 3×3 k-mesh and 0.15 eV of Gaussian smearing, from which the energies are extrapolated to none. r²SCAN+rVV10 (cutoff 570 eV) chose the structures. RPBE (510 eV) and PBEsol (510 eV) relaxed those again wherever they give a value, with no wider search. All are on r²SCAN+rVV10's lattice. In the DFT code each final energy had a search for lower electronic states with collinear spins, which doesn't try every magnetic order. There is no spin–orbit, zero-point or thermal term, and no vibrations were calculated. The free atom is in each method's lowest state, which needn't be the real atom's.", "search": "The learned potentials PET-MAD-S v1.6.0 and PET-OMat-S v1.0.0 (with D3) and a third one relaxed 522 random, grown and altered starts, and any that split or came within 4.3 Å of its periodic image was dropped. r²SCAN+rVV10 at 450 eV on a 2×2 k-mesh shifted off Γ began to relax 14 of their low structures, and went on with 5, of which 3 had the full settings. A potential also chose some of the relaxations' steps, but every structure here ends on DFT's own forces (at most 0.06 eV/Å, or 0.08 in the other relaxed methods).", "definitions": "A cluster is heaped if an atom sits on top of others, or stands over 1.2 Å above one and clearly further from the slab, so an upright one counts. Any other is called flat, and can be tilted, puckered or even three-dimensional. Either may be a saddle. One under which a bond of the slab has parted counts apart, as reacted. Reactions, alloying and defects weren't searched for. But for their difference, the energies are of the lower of flat and heaped, and a positive binding is a gain.", "known_errors": "This method missed our own marks against measurements. In r²SCAN+rVV10, dimers' binding on metals had a median error of 47% (0.09 eV; always guessing the measured median gives 34%), too strong in 6 of 14, with the right sign in 10 of 11 changes over 0.1 eV. Lone atoms' binding, nearly all on metals, had a median error of 26% (0.53 eV; always guessing the measured median gives 15%), too strong in 21 of 26, with the right sign in 48 of 62 changes over 0.1 eV. Whether the flat cluster of six is the lower gave the observed wetting in 50 of 59 pairs, and wrongly said 'wets' in 9 and 'does not wet' in 0, while guessing that metals alone are wetted gets 50. No nitride, silica or passivated face was among these. A search of twice the effort from another seed, on 25 random pairs of this sort, ended over 0.1 eV lower for 8 of 129 structures and as much higher for 1 (by at most 1.2 eV, or 11% of that one's binding against free atoms). It found 6 forms that the first hadn't, and missed 3. With a denser mesh (and a metal one layer thicker) or a wider sheet, the binding per atom of 12 clusters of four against free atoms moved by at most 0.09 eV (2%). Heaped less flat moved by at most 0.11 eV (10% of its mean size), but for one case whose new search missed the lowest heap, by 2.0 eV.", "doubts": ["Some of these results are doubtful; see the notes after them."], "energies_eV": {"binding per atom, against lone adatoms": {"r²SCAN+rVV10": 2.09, "RPBE": 2.5, "PBEsol": 2.03}, "binding of the last atom, against a lone adatom": {"r²SCAN+rVV10": 3.36, "RPBE": 3.53, "PBEsol": 3.18}, "energy per atom over the bulk metal": {"r²SCAN+rVV10": 2.87, "RPBE": 2.45, "PBEsol": 2.95}, "binding per atom, against free atoms": {"r²SCAN+rVV10": 3.8, "RPBE": 3.53, "PBEsol": 4.81}, "binding against two clusters, of 4 and 2 atoms": {"r²SCAN+rVV10": 4.67, "RPBE": 4.91, "PBEsol": 5.43}, "binding against two clusters, of 3 and 3 atoms": {"r²SCAN+rVV10": 4.23, "RPBE": 4.97, "PBEsol": 6.23}}, "agreement_on_the_sign": {"binding per atom, against lone adatoms": "all 3 methods agree"}, "forms_not_found": {"flat": "Of the flat structures that r²SCAN+rVV10 followed, 1 became heaped and 1 reacted with the surface."}, "reacted_over_the_lowest_intact_in_r²SCAN+rVV10_eV": -2.37, "structures_in_r²SCAN+rVV10": {"surface_cell_ang": [[10.35, 0.0], [-5.17, 8.96]], "heaped": {"shape": "three-dimensional", "raised_atoms": 2, "distances_between_neighbours_ang": [2.26, 2.26, 2.27, 2.31, 2.34, 2.35, 2.35, 2.37, 2.37, 3.24, 3.24, 3.27, 3.27, 3.27, 3.27], "each_atom's_nearest_in_the_slab_ang": ["H 4.12", "H 3.22", "O 2.03", "H 2.42", "H 2.42", "O 2.03"], "heights_over_the_clean_slab's_highest_atom_but_H_ang": [4.84, 3.69, 1.93, 3.06, 3.06, 1.93], "largest_move_of_a_slab_atom_but_H_ang": 0.09, "bader_charge_e": 0.65, "atoms'_Hirshfeld_moments_muB": [1.0, 1.3, 0.2, 0.2, 0.2, 0.2], "moment_of_the_cell_muB": 3.0, "work_function_eV": 3.68, "binding_within_the_cluster_lifted_off_and_frozen_eV": 19.13, "binding_of_that_frozen_cluster_to_the_slab_eV": 3.66, "distance_to_its_periodic_image_ang": 7.5, "atoms_from_its_middle_ang": ["Ru -0.14 -0.24 1.76", "Ru 0.83 1.44 0.60", "Ru -0.70 1.13 -1.15", "Ru -1.66 -0.57 -0.03", "Ru 0.34 -1.73 -0.03", "Ru 1.33 -0.04 -1.15"], "nearest_slab_atoms_ang": ["O -0.88 1.55 -3.13", "O 1.78 0.01 -3.13", "H -0.85 -1.46 -2.12", "H 1.70 2.94 -2.11", "O -0.87 -1.50 -3.13", "Ti 0.03 0.05 -4.26"]}, "reacted": {"shape": "three-dimensional", "distances_between_neighbours_ang": [2.21, 2.26, 2.26, 2.28, 2.32, 2.36, 2.39, 2.43, 2.58, 3.22, 3.22, 3.23], "each_atom's_nearest_in_the_slab_ang": ["H 1.65, O 2.16", "O 2.05", "O 2.13", "O 2.05", "H 3.48", "H 1.66"], "heights_over_the_clean_slab's_highest_atom_but_H_ang": [1.95, 1.9, 1.89, 1.93, 3.91, 3.86], "slab_bonds_parted": {"H–O": 2}, "largest_move_of_a_slab_atom_but_H_ang": 0.15, "bader_charge_e": 1.77, "atoms'_Hirshfeld_moments_muB": [-0.2, 0.2, 0.7, 0.3, 1.0, -0.3], "moment_of_the_cell_muB": 1.7, "work_function_eV": 4.52, "distance_to_its_periodic_image_ang": 6.9, "atoms_from_its_middle_ang": ["Ru 1.74 -0.07 -0.62", "Ru 0.18 -1.63 -0.67", "Ru -1.66 -0.04 -0.68", "Ru -0.17 1.66 -0.64", "Ru -0.82 -0.80 1.34", "Ru 0.72 0.88 1.28"], "nearest_slab_atoms_ang": ["H 3.24 -0.52 -0.09", "H 1.33 1.60 2.65", "O -0.01 1.60 -2.69", "O -0.03 -1.52 -2.71", "O -2.63 0.04 -2.58", "O 2.56 0.06 -2.62", "Ti 0.83 0.06 -3.73", "H 2.60 3.05 -1.61", "Ti -1.78 -1.46 -3.71", "O 2.55 -2.94 -2.70"]}}, "lone_adatom": {"binding_against_the_free_atom_eV": {"r²SCAN+rVV10": 1.71, "RPBE": 1.03, "PBEsol": 2.78}, "in_r²SCAN+rVV10": {"each_atom's_nearest_in_the_slab_ang": ["O 1.97, O 1.97"], "heights_over_the_clean_slab's_highest_atom_but_H_ang": [0.86], "largest_move_of_a_slab_atom_but_H_ang": 0.3, "bader_charge_e": 0.22, "atoms'_Hirshfeld_moments_muB": [1.1], "moment_of_the_cell_muB": 1.0, "work_function_eV": 3.27}}, "free_atom's_unpaired_electrons": {"r²SCAN+rVV10": 4.0, "RPBE": 4.0, "PBEsol": 4.0}, "bulk_metal_cohesive_energy_eV": {"r²SCAN+rVV10": 6.67, "RPBE": 5.98, "PBEsol": 7.77}, "clean_slab_in_r²SCAN+rVV10": {"work_function_eV": 3.55}, "other_runs": "Those of the lone adatom, the clean slab and the other references are in this pair's record of two atoms, and each smaller cluster's in its own.", "notes_on_the_results": {"doubts": ["With 6 Ru a learned potential gave a lower structure that came too near its periodic image, such as an endless chain, so a larger cell may hold a lower and longer shape.", "With 1, 2, 3, 4, 5 and 6 Ru a reacted structure lies lower in r²SCAN+rVV10, so the intact ones that the energies use are only metastable."]}, "run_times": ["relaxations with a learned potential, and not DFT, 4 runs (118 atoms): 1 to 25 s each on one shared H100.", "search for a cluster's structures on the learned potential PET-MAD-S v1.6.0 (118 atoms): 697 s on 8 vCPUs (Intel Xeon).", "search for a cluster's structures on the learned potential PET-OMat-S v1.0.0 (118 atoms): 481 s on 8 vCPUs (Intel Xeon).", "r²SCAN+rVV10 points of a first look at a cluster (first steps chosen on PET-MAD-S v1.6.0, corrected to them), in the DFT code, 6 runs (118 atoms): 230 to 1,471 s each on 16 vCPUs (AMD EPYC, Intel Xeon, Intel Xeon 6975P-C).", "r²SCAN+rVV10 points of a first look at a cluster (first steps chosen on PET-OMat-S v1.0.0, corrected to them), in the DFT code, 3 runs (118 atoms): 194 to 1,090 s each on 16 vCPUs (Intel Xeon, Intel Xeon Platinum 8259CL).", "r²SCAN+rVV10 points of a first look at a cluster, in the DFT code, 5 runs (118 atoms): 261 to 1,039 s each on 16 vCPUs (AMD EPYC, AMD EPYC 9755, Intel Xeon).", "r²SCAN+rVV10 points that relax a cluster (first steps chosen on PET-MAD-S v1.6.0, corrected to them), in the DFT code, 2 runs (118 atoms): 300 to 871 s each on 16 vCPUs (Intel Xeon).", "r²SCAN+rVV10 points that relax a cluster, with the search for lower states (first steps chosen on PET-MAD-S v1.6.0, corrected to them), in the DFT code, 2 runs (118 atoms): 1,125 to 1,876 s each on 32 vCPUs (AMD EPYC 9755, Intel Xeon).", "r²SCAN+rVV10 points that relax a cluster, with the search for lower states, in the DFT code (118 atoms): 2,344 s on 32 vCPUs (AMD EPYC 9755).", "RPBE points that relax a cluster, with the search for lower states, in the DFT code (118 atoms): 1,029 s on 32 vCPUs (AMD EPYC).", "PBEsol points that relax a cluster, with the search for lower states, in the DFT code (118 atoms): 616 s on 32 vCPUs (AMD EPYC 9755).", "r²SCAN+rVV10 single points of a cluster lifted off its slab, with the search for lower states, in the DFT code (6 atoms): 833 s on 8 vCPUs (AMD EPYC 9755)."]}